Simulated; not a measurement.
{"formula": "Ag2TiTe3O12", "space_group": "C2/m", "property": "elastic stiffness", "method": {"name": "r²SCAN, from the stresses under strains of about 1% with the atoms relaxed, at 0 K", "program": "dft", "known_error": "In our tests of r²SCAN on semiconductors and insulators without moments, the bulk modulus was typically 6% from the measured one (167 crystals), and the shear modulus 4%, mostly too high (57)."}, "notes": ["The constants are the independent ones, in Voigt's notation, with x along a and y in the plane of a and b.", "The first three moduli are a polycrystal's, as Hill's means of Reuss's and Voigt's bounds, and they give the sound speeds and the Debye temperature. The hydrostatic bulk modulus is a single crystal's, in the limit of zero pressure. The minimum conductivity is Cahill's estimate of what vibrations alone would carry in the same solid fully disordered, at high temperature, and isn't the crystal's.", "An elastically stable crystal can still have unstable vibrations.", "The values leave out spin–orbit coupling.", "The remaining notes are on the crystal's structure and ground state.", "r²SCAN puts Cu's and Ag's filled d levels too high, so such a compound's gap is typically 0.8 to 1.5 eV too narrow, and can close."], "structure": {"cell": {"a": 12.376, "b": 7.145, "c": 7.17, "beta": 124.85}, "sites": [["Ag", "4e", 0.25, 0.25, 0], ["Ti", "2c", 0, 0, 0.5], ["Te", "2a", 0, 0, 0], ["Te", "4f", 0.25, 0.25, 0.5], ["O", "4i", 0.0679, 0, 0.8225], ["O", "4i", 0.3215, 0, 0.5659], ["O", "8j", 0.1283, 0.1909, 0.5677], ["O", "8j", 0.1268, 0.1968, 0.1752]], "relaxed_in": "r²SCAN", "starting_structure": "a guess, made by putting other elements into another crystal's structure, and relaxing or resizing it with learned potentials"}, "values": {"bulk_modulus_GPa": 133, "shear_modulus_GPa": 82.6, "young_modulus_GPa": 205, "poisson_ratio": 0.24, "elastically_stable": true, "elastic_constants_GPa": {"C11": 255, "C12": 66.7, "C13": 91.6, "C22": 247, "C23": 62.4, "C33": 254, "C44": 79.9, "C55": 71.3, "C66": 91.8, "C15": -19.0, "C25": 5.3, "C35": -1.2, "C46": 17.0}, "density_g_per_cm3": 5.35, "hydrostatic_bulk_modulus_GPa": 132, "bulk_modulus_bounds_GPa": [132, 133], "shear_modulus_bounds_GPa": [81.0, 84.3], "universal_anisotropy_index": 0.21, "bulk_over_shear_modulus": 1.61, "young_moduli_along_x_y_z_GPa": [208, 222, 214], "linear_compressibilities_along_x_y_z_per_TPa": [2.37, 2.79, 2.4], "longitudinal_sound_speed_km_per_s": 6.74, "transverse_sound_speed_km_per_s": 3.93, "mean_sound_speed_km_per_s": 4.36, "debye_temperature_K": 533, "minimum_lattice_thermal_conductivity_W_per_m_K": 1.4}, "ground_state": {"method": "r²SCAN", "program": "dft", "energy_above_hull_meV_per_atom": 0, "magnetic_order": "none"}, "run_times": {"this_property": ["r²SCAN relaxation in a fixed cell for the elastic constants, 9 runs (18 atoms, 72 k-points): from 13 s to 19 s (both of those: 4 steps) on 16 vCPUs (AMD EPYC), summing to 2.4 min."]}}